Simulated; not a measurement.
{"formula": "Ba2TmO3Cl", "space_group": "P4/nmm", "property": "refractive index and optical absorption", "method": {"name": "r²SCAN by independent particles, moved to HSE06's gap, without excitons, local fields, phonons or spin–orbit coupling", "program": "our DFT code", "known_error": "We have no test with 4f electrons held in the core, and in our tests on 54 other crystals with direct gaps over 1.2 eV, it missed the refractive index measured below the gap by 3% on average."}, "notes": ["The 4f electrons of Tm are held in the core, so every transition from or to them is missing, and the real crystal can absorb light below these onsets.", "The remaining notes are on the crystal's structure and ground state.", "Tm is calculated as trivalent, with its 4f electrons held in the core, so their moment and levels are left out. Its PAW file is pslibrary's, regenerated with an added f projector that was set by agreement with VASP.", "Tm's empty 4f level may really lie below the conduction band, and narrow the gap.", "The gap in r²SCAN is usually too narrow, unless a real 4f level lies inside it."], "structure": {"origin_choice": 2, "cell": {"a": 4.341, "c": 14.831}, "sites": [["Ba", "2c", 0.25, 0.25, 0.095], ["Ba", "2c", 0.25, 0.25, 0.3519], ["Tm", "2c", 0.25, 0.25, 0.7829], ["O", "2c", 0.25, 0.25, 0.9244], ["O", "4f", 0.75, 0.25, 0.2393], ["Cl", "2c", 0.25, 0.25, 0.5766]], "relaxed_in": "r²SCAN", "starting_structure": "a guess, made by putting other elements into another crystal's structure, and relaxing or resizing it with learned potentials"}, "values": {"refractive_index_at_long_wavelengths": 1.87, "electronic_permittivity": 3.5, "refractive_index_at_589_nm": 1.9, "refractive_index_at_589_nm_by_polarisation": {"across c": 1.89, "along c": 1.92}, "birefringence_at_long_wavelengths": 0.034, "birefringence_at_589_nm": 0.036, "abbe_number": 43, "onset_of_direct_absorption_at_1_per_μm_eV": 5.62, "onset_above_band_gap_eV": 0.67, "onset_of_direct_absorption_at_10_per_μm_eV": 6.34, "direct_absorption_at_589_nm_per_μm": 0, "efficiency_of_an_ideal_solar_cell_0.5_μm_thick_by_direct_absorption_percent": 0.0}, "ground_state": {"method": "r²SCAN", "program": "our DFT code", "energy_above_hull_meV_per_atom": 0, "magnetic_order_without_4f_moments": "none"}, "notes_on_the_results": {"notes": ["Every transition is moved up by 1.03 eV, which makes the least direct gap 4.98 eV, as in HSE06. The band gap in HSE06 is 4.95 eV, and without phonons nothing is absorbed between the two.", "The transition across r²SCAN's least direct gap, at Γ, is weak: its Kane energy 2|p|²/m is 0.02 eV, as a mean over polarisations (0.02 across c and 0.00 along c). That is summed over the 4 transitions within about 0.03 eV of the lowest. The first transition at that point whose mean Kane energy is 1 eV or more lies 1.28 eV higher.", "Direct absorption that is under 1 per μm, but can still matter in a thick piece, begins at the least direct gap of 4.98 eV.", "Some polarisation reaches 1 per μm at 5.60 eV, and at 6.19 eV all of them do, a spread of 0.59 eV. By axis, it is first reached at 5.60 eV across c and 6.19 eV along c.", "Up to 12 eV, the mean ε₂, smoothed by 0.1 eV, has peaks of 5.7 at 8.4 eV and 5.8 at 9.5 eV.", "The onsets share the error of HSE06's gap. In our tests on crystals other than halides to which it gave 4 to 6 eV, HSE06 missed 14 measured band gaps by 0.4 eV on average, nearly always too narrow, and 28 edges of absorption by as much, either way."]}, "run_times": {"this_property": ["Our DFT code, HSE06 single point with band energies (14 atoms, 18 k-points, bands at 5 k-points): 49 s on 16 vCPUs (AMD EPYC).", "Our DFT code, r²SCAN single point with independent-particle optics (14 atoms, 64 k-points, 16-point k-mesh for the optics, 141 bands, k·p interpolation between the k-points): 59 s on 4 vCPUs (Intel Xeon).", "Our DFT code, r²SCAN single point with independent-particle optics (14 atoms, 64 k-points, 1 k-point for the optics, 59 empty bands): 31 s on 4 vCPUs (Intel Xeon).", "Together these used 19 vCPU-minutes."]}}